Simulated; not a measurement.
{"formula": "La3Ni8Au", "space_group": "R3m", "property": "magnetic ground state among collinear orders", "method": {"name": "r²SCAN", "program": "dft", "known_error": "On metals of V to Ni other than oxides and halides in our tests, it told rightly whether a magnet has a net moment or is an antiferromagnet in 82 of 96, made strong magnets' net moments 14% too large on average, and gave moments to 13 of 22 that have no magnetic order. Its competing phases and elements may have used any of our builds. Put on one zero, their energies agreed within 0.13 meV per atom in nine of ten, but about one magnetic run in fifty ended in another state."}, "notes": ["The moments are spins alone, and a site's is that within a sphere whose radius is about 0.4 of its atom's shortest bond.", "A label such as Ni1 counts that element's sites, in the structure's order.", "The values leave out spin–orbit coupling.", "This is the lowest state found from seven collinear starts."], "caution": "Some of these results are doubtful; see the notes after them.", "values": {"magnetic_order": "ferromagnetic", "kind_of_order_is_decided_in_this_method": false, "net_moment_μB_per_formula_unit": 0.23, "magnetisation_T": 0.015, "site_moments_μB": {"Ni1": 0.07, "Ni2": 0.04, "Ni4": 0.07}, "spin_polarisation_at_fermi_level_percent": -14}, "structure": {"cell": {"a": 5.058, "c": 25.118}, "sites": [["La", "3a", 0, 0, 0], ["La", "3a", 0, 0, 0.1285], ["La", "3a", 0, 0, 0.5145], ["Ni", "3a", 0, 0, 0.3179], ["Ni", "3a", 0, 0, 0.8187], ["Ni", "9b", 0.1686, 0.8314, 0.4001], ["Ni", "9b", 0.1679, 0.8321, 0.9028], ["Au", "3a", 0, 0, 0.6348]], "relaxed_in": "r²SCAN", "starting_structure": "a guess, made by putting other elements into a known structure and scaling its cell"}, "ground_state": {"method": "r²SCAN", "program": "dft", "energy_above_hull_meV_per_atom": 80}, "notes_on_the_results": {"notes": ["Its moments are too faint for the states to be ranked, so the kind of order isn't decided.", "The polarisation is averaged over about 0.1 eV, and is negative since it favours the minority spin.", "DFT often gives a metal weak moments that the real one lacks, so this one's may not be real."]}}